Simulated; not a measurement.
{"property": "segregation of a dopant, solute or vacancy to a planar fault", "host": "InN", "host_structure": "wurtzite", "fault": "I2 stacking fault on (0 0 0 1)", "guest": "Zn on a site of In, at a charge of −1", "series": ["Guests on sites of In at the I2 stacking fault on (0 0 0 1) in wurtzite InN"], "definition": "A segregation energy is that of the cell with the guest at a site, less that with it at the reference, 11.1 Å from the fault's middle. A negative one means that the fault binds the guest. The cell has a uniform background of opposite charge, and no free carriers. The record is for this charge alone, which needn't be the stable one. The fault is polar: in r²SCAN an electron's potential energy steps by −0.19 eV across it, as the height rises towards the cation face. So a negative guest lies 0.190 eV higher anywhere below the fault, until free carriers screen the step. Its energies are shifted to count from the crystal on the other side, with the repeated cell's own field taken out. Every method takes r²SCAN's step, so they agree more than they otherwise would.", "method": "r²SCAN, with plane waves and PAW, in a fixed periodic cell of 192 sites, in which the faults lie 23 Å apart and the guest 12.3 Å from its images. The learned potential PET-MAD, which knows no charge, relaxed 24 starts, with the guest or its neighbours pushed off each site. r²SCAN relaxed every atom, from each ideal site, shaken and without symmetry. The plane waves faded out smoothly about a cutoff of 510 eV, with Gaussian smearing of 0.01 eV, and energies are taken to zero width. The k-mesh was 2×2×1, shifted off Γ. The DFT code's search for lower electronic states ran on each final structure, and included magnetic ones. HSE06 and PBEsol repeated the main sites as single points on r²SCAN's structures, at 480 and 480 eV. The structures were scaled by 0.998 for PBEsol, which brings the pure host to that functional's own volume. There is no spin–orbit coupling, and no vibration or temperature. Neighbours are listed out to 2.64 Å, or to 1.22 times the nearest one's distance if that is more.", "known_errors": "No segregation energy has been checked against a measurement. Wider or longer cells moved ten guests' energies by 0.003 eV (3%) on average, and at most by 0.019. A search with about three times the starts, and harder shakes, changed one of 32 cases drawn at random by over 0.01 eV: an interstitial H, by 0.08. None of those guests had a lone pair.", "segregation_energy_on_the_site_nearest_the_fault's_middle_eV": {"r2SCAN": 0.086, "HSE06": 0.09, "PBEsol": 0.083}, "agreement": "The methods agree on the sign. They span 0.007, or 8% of their mean size.", "lowest_site_near_the_fault": {"height_ang": 3.22, "segregation_energy_eV": {"r2SCAN": -0.002, "HSE06": -0.003, "PBEsol": 0.003}}, "sites": [{"height_ang": 0.35, "segregation_energy_eV": {"r2SCAN": 0.086, "HSE06": 0.09, "PBEsol": 0.083}, "r2SCAN": {"without_the_guest": {"stacking": "cubic", "neighbours_ang": "3 N at 2.166, 1 N at 2.174", "bader_charge_e": 1.54}, "neighbours_ang": "3 N at 2.078, 1 N at 2.087", "move_off_the_site_ang": 0.01, "bader_charge_e": 1.11, "gap_on_a_mesh_that_misses_the_band_edges_eV": 1.06}}, {"height_ang": -2.53, "segregation_energy_eV": {"r2SCAN": 0.182, "HSE06": 0.188, "PBEsol": 0.173}, "r2SCAN": {"without_the_guest": {"stacking": "cubic", "neighbours_ang": "3 N at 2.164, 1 N at 2.174", "bader_charge_e": 1.55}, "neighbours_ang": "3 N at 2.078, 1 N at 2.083", "move_off_the_site_ang": 0.01, "bader_charge_e": 1.12, "gap_on_a_mesh_that_misses_the_band_edges_eV": 0.98}}, {"height_ang": 3.22, "segregation_energy_eV": {"r2SCAN": -0.002, "HSE06": -0.003, "PBEsol": 0.003}, "r2SCAN": {"without_the_guest": {"stacking": "hexagonal", "neighbours_ang": "4 N at 2.165", "bader_charge_e": 1.54}, "neighbours_ang": "4 N at 2.078", "move_off_the_site_ang": 0.01, "bader_charge_e": 1.11, "gap_on_a_mesh_that_misses_the_band_edges_eV": 1.1}}, {"height_ang": -5.39, "segregation_energy_eV": {"r2SCAN": 0.191}, "r2SCAN": {"without_the_guest": {"stacking": "hexagonal", "neighbours_ang": "3 N at 2.163, 1 N at 2.168", "bader_charge_e": 1.55}, "neighbours_ang": "4 N at 2.077", "move_off_the_site_ang": 0.01, "bader_charge_e": 1.12, "gap_on_a_mesh_that_misses_the_band_edges_eV": 0.95}}, {"height_ang": 8.95, "segregation_energy_eV": {"r2SCAN": -0.001}, "r2SCAN": {"without_the_guest": {"stacking": "hexagonal", "neighbours_ang": "3 N at 2.163, 1 N at 2.168", "bader_charge_e": 1.55}, "neighbours_ang": "4 N at 2.077", "move_off_the_site_ang": 0.02, "bader_charge_e": 1.12, "gap_on_a_mesh_that_misses_the_band_edges_eV": 1.01}}, {"height_ang": -11.12, "role": "the reference", "stands_at_eV": 0.19, "r2SCAN": {"without_the_guest": {"stacking": "hexagonal", "neighbours_ang": "3 N at 2.163, 1 N at 2.168", "bader_charge_e": 1.55}, "neighbours_ang": "4 N at 2.077", "move_off_the_site_ang": 0.02, "bader_charge_e": 1.12, "gap_on_a_mesh_that_misses_the_band_edges_eV": 0.98}}], "clean_fault_r2SCAN": {"energy_mJ_per_m2": 83.4, "expansion_along_the_normal_ang": 0.038, "volume_for_each_site_ang3": 15.62}, "perfect_crystal_r2SCAN": {"space_group": "P6_3mc (186)", "unstrained_cell_to_which_the_indices_refer": {"a_ang": 3.548, "b_ang": 3.548, "c_ang": 5.722, "alpha": 90.0, "beta": 90.0, "gamma": 120.0}, "bulk_modulus_at_fixed_shape_and_sites_GPa": 140, "unstrained_gap_eV": 0.08}, "structures_r2SCAN": {"about": "The atoms are those nearest the guest, in Å from it, with z along the fault's normal.", "cell_ang": [[10.643, -6.145, 0.0], [0.0, 12.289, 0.0], [-1.774, -1.024, 22.926]], "at_a_height_of_0.35_ang": ["Zn 0.000 0.000 0.000", "N -1.702 -0.983 -0.672", "N 0.000 1.966 -0.672", "N 1.703 -0.983 -0.672", "N 0.000 0.000 2.087", "In -1.742 1.005 2.828", "In 0.000 -2.011 2.828", "In 1.742 1.005 2.828", "In -1.753 -1.012 -2.824", "In 1.753 -1.012 -2.824", "In 0.000 2.025 -2.824", "In -1.755 -3.026 -0.008", "In 1.755 -3.026 -0.008", "In -3.498 -0.007 -0.008", "In -1.743 3.033 -0.008", "In 1.744 3.033 -0.008", "In 3.499 -0.007 -0.008"], "at_the_reference": ["Zn 0.000 0.000 0.000", "N 0.000 0.000 2.076", "N 1.702 0.983 -0.671", "N 0.000 -1.966 -0.672", "N -1.703 0.983 -0.671", "In 1.743 1.006 2.805", "In 0.000 -2.012 2.805", "In -1.743 1.006 2.805", "In 1.749 1.010 -2.819", "In -0.001 -2.020 -2.819", "In -1.750 1.010 -2.819", "In 1.753 3.028 -0.018", "In 3.499 0.004 -0.018", "In -1.746 -3.033 -0.018", "In 1.745 -3.032 -0.018", "In -3.499 0.004 -0.018", "In -1.753 3.028 -0.018", "N -0.001 0.000 -3.590"]}, "run_times": ["r²SCAN relaxation of the perfect crystal, in the DFT code (4 atoms): 14 s on 8 vCPUs (AMD EPYC).", "r²SCAN relaxation of a fault, with single points of it and of the perfect crystal, in the DFT code, 2 runs (16 to 36 atoms): 78 to 188 s each on 16 vCPUs (AMD EPYC).", "a search of a guest's sites and forms on the learned potential PET-MAD (192 atoms): 84 s on 16 vCPUs (AMD EPYC).", "r²SCAN runs of the wide cell without a guest, in the DFT code, 2 runs (192 atoms): 67 to 160 s each on 16 vCPUs (AMD EPYC, Intel Xeon).", "r²SCAN relaxation and single point of a guest at one site, in the DFT code, 6 runs (192 atoms): 377 to 1,385 s each on 16 vCPUs (AMD EPYC, Intel Xeon).", "HSE06 single points on r²SCAN's structures, in the DFT code (192 atoms): 96 s on one H100.", "PBEsol search for the perfect crystal's volume, in the DFT code (4 atoms): 5 s on 8 vCPUs (AMD EPYC).", "PBEsol single points on r²SCAN's structures, in the DFT code, 4 runs (192 atoms): 200 to 415 s each on 16 vCPUs (AMD EPYC, Intel Xeon)."]}